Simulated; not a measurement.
{"material": "amorphous Si₆₅Sc₂₇Ta₈ oxide", "family": "silicate, aluminate and oxynitride glasses", "design": {"Al": 0, "Mg": 0, "Sr": 0, "La": 0, "Y": 0, "Sc": 27, "Ta": 8, "Ti": 0, "nitrogen": 0}, "nominal_atomic_percent": {"Si": 22.38, "Sc": 9.29, "Ta": 2.75, "O": 65.58}, "method": "One small cell of this glass, which a learned potential quenched from the melt. r²SCAN in the DFT code relaxed the atoms without spin, in a cell whose volume the potential had set, and HSE06 was run on the result. A gap lies between a cell's highest filled and lowest empty levels at Γ, so tail and defect states count. The formation energy is from the elements' crystals and O₂ and N₂ molecules, with no correction. The quench is many orders of magnitude faster than any real melt's, and the glass has no hydrogen or pores, so a deposited film may be denser or lighter. This composition may crystallise or unmix when it is really melted.", "check_against_measurements": "None of these values has been checked against measurements.", "atoms_in_the_cell": {"O": 54, "Sc": 7, "Si": 18, "Ta": 3}, "shows_crystalline_order": false, "formation_energy_ev_per_atom": -3.068, "r2scan_gap_ev": 3.983, "hse06_gap_ev": 5.18, "relaxation": {"converged": true, "steps": 9, "energy_change_ev": -0.17, "largest_force_left_ev_per_angstrom": 0.037}, "structure_from_the_learned_potential": {"cubic_cell_side_angstrom": 10.573, "positions_angstrom": {"O": [[8.126, 4.934, 6.132], [10.558, 0.008, 4.045], [5.909, 2.85, 9.79], [0.25, 8.592, 7.816], [1.312, 8.704, 2.076], [10.134, 4.809, 0.513], [5.791, 0.178, 9.549], [3.561, 3.245, 7.895], [6.99, 6.594, 2.462], [3.959, 8.161, 2.911], [5.779, 3.823, 6.512], [6.513, 5.489, 9.399], [9.769, 7.096, 2.968], [9.012, 8.498, 5.092], [6.202, 9.117, 4.008], [6.41, 4.304, 1.337], [0.996, 2.629, 7.381], [9.767, 4.697, 8.343], [7.961, 1.372, 3.063], [0.148, 1.691, 9.506], [6.688, 10.319, 1.402], [5.437, 1.488, 7.492], [8.637, 6.983, 7.569], [5.722, 6.351, 6.167], [0.137, 6.885, 9.682], [4.468, 9.113, 0.283], [2.217, 5.882, 1.209], [1.346, 5.488, 4.004], [1.09, 0.893, 1.219], [2.866, 6.371, 6.175], [2.369, 3.081, 0.678], [1.832, 0.932, 5.475], [0.388, 3.122, 2.54], [10.517, 9.617, 10.173], [2.667, 1.983, 3.113], [4.229, 4.765, 10.46], [9.988, 0.214, 6.714], [2.241, 8.451, 9.716], [7.499, 9.222, 7.579], [4.574, 7.783, 7.961], [4.196, 8.497, 5.539], [7.901, 1.694, 8.498], [9.935, 2.266, 5.387], [1.642, 4.625, 9.488], [8.871, 9.44, 2.491], [6.875, 8.362, 10.125], [0.164, 5.931, 6.28], [8.647, 4.502, 2.893], [3.99, 2.297, 5.397], [1.134, 7.983, 4.888], [2.766, 0.721, 8.873], [9.034, 0.842, 0.755], [6.39, 4.664, 4.104], [3.951, 10.569, 4.077]], "Sc": [[9.615, 2.154, 7.68], [6.67, 7.303, 8.517], [7.714, 8.063, 3.464], [0.083, 5.339, 2.405], [3.792, 9.526, 8.979], [9.24, 2.721, 3.553], [2.966, 7.922, 1.274]], "Si": [[6.347, 1.585, 8.851], [5.843, 4.391, 10.363], [9.342, 5.63, 7.017], [4.604, 9.07, 4.062], [1.616, 2.259, 1.94], [0.213, 0.851, 5.403], [6.516, 4.966, 5.686], [0.063, 5.284, 9.671], [6.041, 9.581, 0.142], [7.101, 5.017, 2.633], [4.273, 7.191, 6.447], [3.11, 1.276, 4.514], [2.687, 4.686, 0.265], [1.428, 6.407, 5.307], [4.649, 2.717, 6.799], [10.493, 0.582, 0.114], [0.662, 8.391, 9.369], [8.128, 0.228, 1.966]], "Ta": [[0.097, 8.708, 3.436], [9.138, 8.921, 6.902], [2.065, 2.435, 8.797]]}}, "structure_relaxed_by_dft": {"cubic_cell_side_angstrom": 10.573, "positions_angstrom": {"O": [[8.114, 4.965, 6.171], [10.568, 0.014, 4.035], [5.939, 2.87, 9.765], [0.291, 8.581, 7.813], [1.342, 8.722, 2.065], [10.148, 4.782, 0.519], [5.815, 0.193, 9.543], [3.553, 3.211, 7.864], [6.977, 6.613, 2.478], [3.985, 8.15, 2.894], [5.782, 3.822, 6.534], [6.473, 5.514, 9.411], [9.8, 7.099, 2.966], [8.994, 8.495, 5.088], [6.204, 9.119, 4.018], [6.418, 4.318, 1.347], [0.997, 2.662, 7.358], [9.775, 4.722, 8.362], [8.0, 1.367, 3.034], [0.161, 1.663, 9.465], [6.68, 10.313, 1.417], [5.425, 1.476, 7.483], [8.638, 7.008, 7.597], [5.718, 6.362, 6.189], [0.163, 6.883, 9.711], [4.446, 9.166, 0.274], [2.201, 5.892, 1.223], [1.329, 5.449, 4.03], [1.058, 0.911, 1.205], [2.862, 6.366, 6.195], [2.347, 3.106, 0.746], [1.834, 0.94, 5.487], [0.351, 3.098, 2.573], [10.538, 9.609, 10.169], [2.635, 1.954, 3.122], [4.216, 4.736, 10.482], [10.019, 0.188, 6.702], [2.255, 8.437, 9.724], [7.558, 9.239, 7.592], [4.582, 7.816, 7.964], [4.18, 8.478, 5.521], [7.889, 1.693, 8.425], [9.926, 2.247, 5.402], [1.657, 4.598, 9.49], [8.899, 9.439, 2.447], [6.832, 8.36, 10.145], [0.137, 5.976, 6.281], [8.643, 4.522, 2.917], [4.018, 2.288, 5.362], [1.163, 7.959, 4.841], [2.743, 0.733, 8.824], [9.007, 0.825, 0.689], [6.401, 4.678, 4.126], [3.932, 10.546, 4.072]], "Sc": [[9.621, 2.057, 7.685], [6.683, 7.307, 8.542], [7.717, 8.097, 3.44], [0.069, 5.333, 2.423], [3.746, 9.541, 8.985], [9.216, 2.728, 3.574], [2.985, 7.919, 1.297]], "Si": [[6.342, 1.593, 8.834], [5.841, 4.393, 10.376], [9.338, 5.652, 7.05], [4.609, 9.066, 4.064], [1.578, 2.255, 1.958], [0.219, 0.848, 5.383], [6.506, 4.98, 5.71], [0.076, 5.27, 9.69], [6.028, 9.608, 0.136], [7.1, 5.045, 2.647], [4.266, 7.198, 6.462], [3.104, 1.26, 4.51], [2.67, 4.68, 0.298], [1.429, 6.394, 5.31], [4.656, 2.704, 6.774], [10.481, 0.574, 0.093], [0.675, 8.382, 9.359], [8.145, 0.223, 1.937]], "Ta": [[0.12, 8.701, 3.414], [9.16, 8.898, 6.889], [2.056, 2.453, 8.767]]}}, "run_times": ["a learned potential's quench at 7 K/ps in LAMMPS, 4 melts to a run, 4 runs (398 to 401 atoms): 3,084 to 3,155 s each on 4 vCPUs (AMD EPYC).", "a learned potential's quench of 6 small cells in LAMMPS (81 atoms): 180 s on 4 vCPUs (AMD EPYC).", "r²SCAN relaxation, 6 runs (81 to 82 atoms): 29 to 132 s each on 16 vCPUs (AMD EPYC, Intel Xeon).", "r²SCAN single point, 6 runs (81 to 82 atoms): 6 to 22 s each on 16 vCPUs (AMD EPYC, Intel Xeon).", "HSE06 single point, 6 runs (81 to 82 atoms): 16 to 84 s each on 16 vCPUs (AMD EPYC, Intel Xeon)."]}